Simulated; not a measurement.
{"formula": "NaRaCuF6", "space_group": "P312", "property": "magnetic ground state among collinear orders", "method": {"name": "r²SCAN", "program": "dft", "known_error": "On insulators without a U in our tests, it told rightly whether a magnet has a net moment or is an antiferromagnet in 124 of 135, missed measured ordered moments by 0.4 μB on average, and gave an order to 9 of 22 that really have none."}, "notes": ["The moments are spins alone, and a site's is that within a sphere whose radius is about 0.4 of its atom's shortest bond.", "The values with spin–orbit coupling rest on a further run, with no atom moved and the spins started along c. All the others leave it out.", "Nearly all the compounds of Ra from which the hull is built are copies of like elements' compounds, so a missing competing phase is likelier than usual."], "caution": "Some of these results are doubtful; see the notes after them.", "values": {"magnetic_order": "antiferromagnetic", "kind_of_order_is_decided_in_this_method": true, "net_moment_μB_per_formula_unit": 0.0, "site_moments_μB": {"Cu": [1.22, -1.22], "F": [0.12, -0.12]}, "with_spin_orbit": {"sizes_of_spin_moments_μB": {"Cu": 1.22}}, "without_it_on_the_same_k_points": {"sizes_of_spin_moments_μB": {"Cu": 1.22}}, "list_of_orders": [{"order": "the ground state's order (spins opposed in all of the Cu–Cu pairs at 5.55 Å and none at 5.57 Å)", "energy_meV_per_magnetic_atom": -0.9}, {"order": "spins opposed in none of the Cu–Cu pairs at 5.55 Å and 2/3 at 5.57 Å", "energy_meV_per_magnetic_atom": -0.6}, {"order": "spins opposed in all of the Cu–Cu pairs at 5.55 Å and 2/3 at 5.57 Å", "energy_meV_per_magnetic_atom": -0.3}, {"order": "parallel spins", "energy_meV_per_magnetic_atom": 0}]}, "structure": {"cell": {"a": 5.569, "c": 5.547}, "sites": [["Na", "1a", 0, 0, 0], ["Ra", "1d", "1/3", "2/3", 0.5], ["Cu", "1e", "2/3", "1/3", 0], ["F", "6l", 0.381, 0.0645, 0.1978]], "relaxed_in": "r²SCAN", "starting_structure": "a guess, made by putting other elements into a known structure and scaling its cell"}, "ground_state": {"method": "r²SCAN", "program": "dft", "energy_above_hull_meV_per_atom": 8}, "notes_on_the_results": {"notes": ["By their coarse meshes of k-points, the list's energies can be several meV off.", "The lowest orders that were compared lie within 1 meV per magnetic atom of each other, so in this method the crystal would order only below about 10 K, if at all, unless other pairs of spins couple more strongly.", "Spins are opposed in all of the Cu–Cu pairs at 5.55 Å and in none at 5.57 Å. The spins form alternating (001) layers, 5.5 Å apart.", "This is the lowest state found from five collinear starts. The list's distances and energies, per Cu, are from rougher runs with fewer k-points, on the structure relaxed from parallel spins. With the full k-points, and relaxed only where that promised a gain, this state lies 0.9 meV per Cu below parallel spins. Relaxing this order promised next to no gain, so its structure is the one to which the parallel start relaxed. The list leaves out the state without moments, which lies at +1212.", "Without a U, the gap in r²SCAN of a compound with moments on an open d shell can be several times too narrow."]}}